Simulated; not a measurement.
{"material": "Pnma PbBr₂(001) on R3m MoS₂(0001)", "family": "junctions of semiconductors and insulators", "design": {"substrate": "MoS2 R3m", "film": "PbBr2", "fit": 1}, "method": "One abrupt interface between two stoichiometric slabs in vacuum, at 0 K, with the film strained to the substrate. Indices are on the axes of each space group's standard setting. Each crystal was relaxed beforehand in r²SCAN+rVV10 in VASP. The learned potential PET-MAD ranked its faces and endings, and with D3 chose the arrangement, and but for magnetic metals and some other magnets set the film's thinning and inner displacements and each slab's far face, which DFT holds as they are. r²SCAN+rVV10 in our DFT code (PAW, 480 eV, dipole correction) relaxed up to 6 Å on each side of the interface, and the same atoms of each slab alone, for up to three pairs of endings. The values are those of the pair with the highest work of separation less the cost of its two cuts, which is the potential's less what the bare slabs gain in DFT. Band edges are those of the unstrained bulk crystals in HSE06, plus any spin–orbit shift, lined up by the atoms' potentials in each slab's middle, and followed to the interface along any field there. The spin–orbit shifts of PbBr₂ are HSE06's own, on that build. They're how far the whole zone's edges move, against the mean potential, when the coupling is turned on. The spin–orbit shifts of MoS₂ are from r²SCAN in VASP.", "check_against_measurements": {"summary": "The valence offsets were compared with published measurements on 103 pairs, whatever face was measured, and the conduction offsets on 40, many of them derived from measured gaps. They were 0.91 and 0.93 eV off (root mean square). Half of the valence offsets were within 0.38 eV, but 19 missed by over 1 eV, and the worst by 3.9 eV. Sorted afterwards, those with a face that is said to be made neutral by a partly filled plane, or with a warning of a field, did no better than predicting no change, and those with a gap of over 6 eV were about 1.2 eV off. The work and the dipole are unchecked. About a fifth of the library was added after this comparison: most of its magnets, ordered alloys and semimetals, every crystal of over 24 atoms, and those with Pr, Nd or a noble gas.", "properties": {"valence offset": {"bar": "missed, with a mean error in a change of 0.92 eV, against a bar of 0.35 and 1.76 for predicting no change", "least_change_taken_as_resolved": "0.95 eV"}, "conduction offset": {"bar": "missed, with a mean error in a change of 0.70 eV, against a bar of 0.35 and 1.42 for predicting no change", "least_change_taken_as_resolved": "0.95 eV"}}}, "known_limit": "Our DFT code often warns that a k-mesh, which is shifted off Γ, lacks the crystal's symmetry. For 107 bulk crystals with that warning, the HSE06 gaps were within 0.1 eV of VASP's. Its effect on the slabs is untested.", "warnings": ["Nothing tests how far the two crystals would react in time, or whether this interface could be grown. Other faces, endings or oxygen contents can give very different values."], "caution": "Some of these results are doubtful; see the notes after them.", "substrate": {"formula": "MoS2", "space_group": "R3m", "lattice_lengths_A": [3.178, 3.178, 18.608], "face": "(0001)", "cells_in_the_ending": 1, "outer_planes_before_relaxing": "S, Mo at 1.6 Å", "on_the_relaxed_bare_face": "each element's outermost atom lies at a depth of 0.0 Å for S and 1.6 Å for Mo", "hse06_gap_eV": 1.41, "r2scan_rvv10_gap_without_spin_orbit_coupling_eV": 1.02, "spin_orbit_coupling_included": true, "bare_ionisation_energy_eV": 5.74, "bare_electron_affinity_eV": 4.33}, "film": {"formula": "PbBr2", "space_group": "Pnma", "lattice_lengths_A": [8.011, 4.732, 9.574], "face": "(001)", "cells_in_the_ending": 1, "outer_planes_before_relaxing": "Br, PbBr at 0.7 Å, PbBr at 2.4 Å", "on_the_relaxed_bare_face": "each element's outermost atom lies at a depth of 0.0 Å for Br and 0.9 Å for Pb", "note": "The lattice lengths are the unstrained crystal's, and the bare levels the strained film's.", "hse06_gap_eV": 3.39, "r2scan_rvv10_gap_without_spin_orbit_coupling_eV": 3.55, "spin_orbit_coupling_included": true, "bare_ionisation_energy_eV": 6.88, "bare_electron_affinity_eV": 3.49}, "fit": "2 cells of PbBr₂(001) on 9 of MoS₂(0001), with [1-10] along [1-210], in 78.7 Å² and 156 atoms; the film is strained by +3.1% and +0.7% in the plane and −1.2% along its normal", "values": {"valence_offset_eV": -1.2, "conduction_offset_eV": 0.78, "work_of_separation_J_per_m2": 0.25, "shortest_distance_across_A": 3.3, "interface_dipole_eV": -0.06, "alignment": "straddling (type I), with the lower conduction edge in MoS₂ and the higher valence edge in MoS₂"}, "standard_errors": {}, "definitions": {"valence_offset_eV": "The film's valence edge less the substrate's.", "conduction_offset_eV": "The film's conduction edge less the substrate's.", "work_of_separation_J_per_m2": "The energy to part the interface into two relaxed slabs, with the film still strained.", "shortest_distance_across_A": "The shortest distance between an atom of the substrate and one of the film.", "interface_dipole_eV": "How far joining raises the film's levels against the substrate's, from where a common vacuum level puts them."}, "search": ["the learned potential PET-MAD, with D3's dispersion, relaxed 32 placings, and has a work of separation of 0.26 J/m² for this one", "MoS₂ ends, before relaxing and in one cell of its face, in S, Mo at 1.6 Å", "PbBr₂ ends, before relaxing and in one cell of its face, in Br, PbBr at 0.7 Å, PbBr at 2.4 Å"], "other_endings": [], "bonding": "shortest distance across 3.30 Å (Br–S, the film's atom first); contacts within 1.17 times their covalent radii and 0.7 Å of both atoms' shortest: none", "structure": {"cell_A": [[9.533, 0.0, 0.0], [-4.766, 8.256, 0.0], [0.0, 0.0, 56.0]], "symbols": "S Mo S S Mo S S Mo S S Mo S S Mo S S Mo S S Mo S S Mo S S Mo S S Mo S S Mo S S Mo S S Mo S S Mo S S Mo S S Mo S S Mo S S Mo S S Mo S S Mo S S Mo S S Mo S S Mo S S Mo S S Mo S S Mo S S Mo S S Mo S S Mo S S Mo S S Mo S S Mo S S Mo S S Mo S S Mo S S Mo S Br Pb Br Br Pb Br Br Pb Br Br Pb Br Br Pb Br Br Pb Br Br Pb Br Br Pb Br Br Pb Br Br Pb Br Br Pb Br Br Pb Br Br Pb Br Br Pb Br Br Pb Br Br Pb Br", "substrate_atoms": 108, "positions_from_the_learned_potential_A": [[1.59, 0.93, 7.1], [1.59, 2.76, 8.65], [1.59, 0.93, 10.21], [-0.0, 0.0, 13.24], [-0.0, 1.83, 14.8], [0.0, 0.0, 16.35], [-0.0, 1.83, 19.45], [1.59, 0.92, 21.0], [0.0, 1.83, 22.56], [1.58, 0.89, 25.58], [1.58, 2.73, 27.13], [1.6, 0.91, 28.69], [-0.0, 3.68, 7.1], [-0.0, 5.51, 8.65], [-0.0, 3.68, 10.21], [-1.59, 2.75, 13.24], [-1.59, 4.59, 14.8], [-1.59, 2.75, 16.35], [-1.59, 4.59, 19.45], [-0.0, 3.67, 21.0], [-1.59, 4.59, 22.56], [-0.01, 3.65, 25.58], [-0.01, 5.48, 27.14], [-0.0, 3.65, 28.69], [-1.59, 6.43, 7.1], [3.18, 0.01, 8.65], [-1.59, 6.43, 10.21], [-3.18, 5.5, 13.24], [-3.18, 7.34, 14.8], [-3.18, 5.5, 16.35], [-3.18, 7.34, 19.45], [-1.59, 6.42, 21.0], [-3.18, 7.34, 22.56], [-1.59, 6.4, 25.58], [-1.59, 8.23, 27.14], [-1.6, 6.4, 28.7], [4.76, 0.93, 7.1], [4.76, 2.76, 8.65], [4.76, 0.93, 10.21], [3.18, 0.0, 13.24], [3.18, 1.83, 14.8], [3.18, 0.0, 16.35], [3.18, 1.83, 19.45], [4.77, 0.92, 21.0], [3.18, 1.83, 22.56], [4.77, 0.89, 25.58], [4.76, 2.73, 27.12], [4.76, 0.91, 28.69], [3.18, 3.68, 7.1], [3.18, 5.51, 8.65], [3.18, 3.68, 10.21], [1.59, 2.75, 13.24], [1.59, 4.59, 14.8], [1.59, 2.75, 16.35], [1.59, 4.59, 19.45], [3.18, 3.67, 21.0], [1.59, 4.59, 22.56], [3.17, 3.66, 25.58], [3.17, 5.48, 27.14], [3.17, 3.65, 28.69], [1.59, 6.43, 7.1], [6.35, 0.01, 8.65], [1.59, 6.43, 10.21], [-0.0, 5.5, 13.24], [-0.0, 7.34, 14.8], [0.0, 5.5, 16.35], [-0.0, 7.34, 19.45], [1.59, 6.42, 21.0], [0.0, 7.34, 22.56], [1.59, 6.41, 25.59], [1.59, 8.24, 27.15], [1.59, 6.4, 28.71], [7.94, 0.93, 7.1], [-1.59, 2.76, 8.65], [7.94, 0.93, 10.21], [6.36, 0.0, 13.24], [6.36, 1.83, 14.8], [6.36, 0.0, 16.35], [6.36, 1.83, 19.45], [7.94, 0.92, 21.0], [6.36, 1.83, 22.56], [7.94, 0.9, 25.59], [7.94, 2.73, 27.14], [7.94, 0.91, 28.71], [6.35, 3.68, 7.1], [-3.18, 5.51, 8.65], [6.35, 3.68, 10.21], [4.77, 2.75, 13.24], [4.77, 4.59, 14.8], [4.77, 2.75, 16.35], [4.77, 4.59, 19.45], [6.36, 3.67, 21.0], [4.77, 4.59, 22.56], [6.35, 3.65, 25.58], [6.35, 5.48, 27.14], [6.33, 3.64, 28.67], [4.76, 6.43, 7.1], [-0.0, 0.01, 8.65], [4.76, 6.43, 10.21], [3.18, 5.5, 13.24], [3.18, 7.34, 14.8], [3.18, 5.5, 16.35], [3.18, 7.34, 19.45], [4.77, 6.42, 21.0], [3.18, 7.34, 22.56], [4.76, 6.41, 25.59], [4.77, 8.24, 27.15], [4.77, 6.39, 28.7], [3.95, 2.16, 48.9], [-1.18, 7.45, 47.98], [5.31, 5.69, 48.26], [-1.02, 4.79, 46.59], [5.71, 3.17, 46.71], [5.05, 0.04, 45.75], [-3.16, 6.3, 44.11], [-0.21, 5.26, 43.42], [5.11, 2.82, 43.3], [-0.49, 7.84, 41.85], [4.84, 5.41, 41.75], [-1.74, 4.37, 41.05], [4.2, 2.3, 39.37], [-1.14, 7.47, 38.69], [5.46, 5.77, 38.57], [-0.86, 4.89, 37.12], [5.75, 3.19, 37.01], [5.18, 0.11, 36.37], [-3.39, 6.18, 34.7], [-0.3, 5.23, 33.82], [4.86, 2.69, 33.84], [-0.72, 7.74, 32.23], [4.68, 5.33, 32.4], [-2.02, 4.22, 31.7], [1.57, 6.29, 48.9], [1.2, 3.32, 47.98], [7.69, 1.56, 48.26], [1.36, 0.66, 46.59], [3.32, 7.3, 46.71], [2.67, 4.17, 45.75], [-0.78, 2.18, 44.11], [2.18, 1.13, 43.42], [2.72, 6.95, 43.3], [1.89, 3.71, 41.85], [7.22, 1.28, 41.75], [0.64, 0.24, 41.05], [1.82, 6.43, 39.37], [1.25, 3.34, 38.69], [7.84, 1.64, 38.57], [1.53, 0.76, 37.12], [3.36, 7.32, 37.01], [2.8, 4.24, 36.37], [-1.0, 2.05, 34.7], [2.07, 1.1, 33.81], [2.47, 6.81, 33.83], [1.67, 3.6, 32.22], [7.05, 1.21, 32.4], [0.31, 0.06, 31.7]], "relaxed_positions_A": [[1.59, 0.93, 7.1], [1.59, 2.76, 8.65], [1.59, 0.93, 10.21], [0.0, 0.0, 13.24], [0.0, 1.83, 14.8], [0.0, 0.0, 16.35], [0.0, 1.83, 19.45], [1.59, 0.92, 21.0], [0.0, 1.83, 22.56], [1.58, 0.9, 25.61], [1.59, 2.74, 27.15], [1.6, 0.91, 28.7], [-0.0, 3.68, 7.1], [-0.0, 5.51, 8.65], [-0.0, 3.68, 10.21], [-1.59, 2.75, 13.24], [-1.59, 4.59, 14.8], [-1.59, 2.75, 16.35], [-1.59, 4.59, 19.45], [0.0, 3.67, 21.0], [-1.59, 4.59, 22.56], [-0.01, 3.66, 25.61], [-0.01, 5.49, 27.17], [-0.0, 3.65, 28.71], [-1.59, 6.43, 7.1], [3.18, 0.01, 8.65], [-1.59, 6.43, 10.21], [-3.18, 5.5, 13.24], [-3.18, 7.34, 14.8], [-3.18, 5.5, 16.35], [-3.18, 7.34, 19.45], [-1.59, 6.42, 21.0], [-3.18, 7.34, 22.56], [-1.59, 6.4, 25.61], [-1.59, 8.24, 27.15], [-1.6, 6.41, 28.72], [4.76, 0.93, 7.1], [4.76, 2.76, 8.65], [4.76, 0.93, 10.21], [3.18, 0.0, 13.24], [3.18, 1.83, 14.8], [3.18, 0.0, 16.35], [3.18, 1.83, 19.45], [4.77, 0.92, 21.0], [3.18, 1.83, 22.56], [4.76, 0.89, 25.6], [4.76, 2.73, 27.14], [4.76, 0.91, 28.71], [3.18, 3.68, 7.1], [3.18, 5.51, 8.65], [3.18, 3.68, 10.21], [1.59, 2.75, 13.24], [1.59, 4.59, 14.8], [1.59, 2.75, 16.35], [1.59, 4.59, 19.45], [3.18, 3.67, 21.0], [1.59, 4.59, 22.56], [3.17, 3.66, 25.59], [3.17, 5.49, 27.16], [3.18, 3.65, 28.71], [1.59, 6.43, 7.1], [6.35, 0.01, 8.65], [1.59, 6.43, 10.21], [0.0, 5.5, 13.24], [0.0, 7.34, 14.8], [0.0, 5.5, 16.35], [0.0, 7.34, 19.45], [1.59, 6.42, 21.0], [0.0, 7.34, 22.56], [1.58, 6.4, 25.61], [1.58, 8.24, 27.16], [1.58, 6.4, 28.72], [7.94, 0.93, 7.1], [-1.59, 2.76, 8.65], [7.94, 0.93, 10.21], [6.36, 0.0, 13.24], [6.36, 1.83, 14.8], [6.36, 0.0, 16.35], [6.36, 1.83, 19.45], [7.94, 0.92, 21.0], [6.36, 1.83, 22.56], [7.94, 0.9, 25.62], [7.94, 2.74, 27.16], [7.93, 0.91, 28.72], [6.35, 3.68, 7.1], [-3.18, 5.51, 8.65], [6.35, 3.68, 10.21], [4.77, 2.75, 13.24], [4.77, 4.59, 14.8], [4.77, 2.75, 16.35], [4.77, 4.59, 19.45], [6.36, 3.67, 21.0], [4.77, 4.59, 22.56], [6.35, 3.65, 25.59], [6.35, 5.48, 27.16], [6.33, 3.64, 28.69], [4.76, 6.43, 7.1], [-0.0, 0.01, 8.65], [4.76, 6.43, 10.21], [3.18, 5.5, 13.24], [3.18, 7.34, 14.8], [3.18, 5.5, 16.35], [3.18, 7.34, 19.45], [4.77, 6.42, 21.0], [3.18, 7.34, 22.56], [4.76, 6.41, 25.61], [4.77, 8.24, 27.17], [4.76, 6.39, 28.72], [3.94, 2.16, 48.87], [-1.19, 7.45, 47.95], [5.3, 5.69, 48.22], [-1.03, 4.79, 46.56], [5.7, 3.17, 46.68], [5.04, 0.04, 45.72], [-3.17, 6.3, 44.08], [-0.21, 5.26, 43.39], [5.1, 2.82, 43.27], [-0.5, 7.84, 41.82], [4.83, 5.41, 41.72], [-1.75, 4.37, 41.02], [4.2, 2.3, 39.34], [-1.14, 7.47, 38.65], [5.45, 5.77, 38.54], [-0.86, 4.89, 37.09], [5.74, 3.19, 36.98], [5.16, 0.1, 36.32], [-3.39, 6.18, 34.71], [-0.28, 5.24, 33.85], [4.87, 2.69, 33.83], [-0.71, 7.74, 32.24], [4.7, 5.34, 32.42], [-2.0, 4.23, 31.71], [1.56, 6.28, 48.87], [1.19, 3.32, 47.95], [7.68, 1.56, 48.22], [1.35, 0.66, 46.56], [3.31, 7.3, 46.68], [2.66, 4.17, 45.72], [-0.79, 2.17, 44.08], [2.17, 1.13, 43.39], [2.72, 6.95, 43.27], [1.88, 3.71, 41.82], [7.21, 1.28, 41.72], [0.63, 0.24, 41.02], [1.81, 6.43, 39.34], [1.24, 3.34, 38.65], [7.83, 1.64, 38.54], [1.52, 0.76, 37.09], [3.36, 7.32, 36.98], [2.77, 4.23, 36.32], [-1.01, 2.05, 34.71], [2.1, 1.11, 33.84], [2.48, 6.82, 33.82], [1.68, 3.6, 32.24], [7.07, 1.22, 32.42], [0.32, 0.07, 31.72]], "largest_force_eV_per_A": 0.033}, "notes_on_the_results": {"warnings": ["The comparison with measurements had no search of the whole zone, and took every spin–orbit shift from r²SCAN, so it doesn't test how the edges of PbBr₂ are found here."]}, "run_times": ["structure search with the learned potential PET-MAD and D3 (156 atoms): 162 s on 16 vCPUs (Intel Xeon).", "r²SCAN+rVV10 potentials and edges of a bulk crystal in our DFT code, 2 runs (3 to 12 atoms): 5 to 9 s each on 16 vCPUs (AMD EPYC).", "HSE06 band edges of a bulk crystal in our DFT code, 2 runs (3 to 12 atoms): 11 to 17 s each on 16 vCPUs (AMD EPYC).", "r²SCAN+rVV10 relaxation of a slab in our DFT code, 3 runs (48 to 156 atoms): 30 to 308 s each on 16 vCPUs (AMD EPYC, Intel Xeon).", "r²SCAN+rVV10 single point of a slab in our DFT code (156 atoms): 152 s on 60 vCPUs (Intel Xeon).", "r²SCAN+rVV10 single point of a slab in our DFT code, 2 runs (48 to 108 atoms): 65 to 98 s each on 16 vCPUs (AMD EPYC, Intel Xeon).", "HSE06 band edges of MoS₂, at listed points and over the zone, in our DFT code (3 atoms): 16 s on 16 vCPUs (AMD EPYC).", "HSE06 band edges of PbBr₂, at listed points and over the zone, in our DFT code (12 atoms): 16 s on 16 vCPUs (AMD EPYC).", "HSE06 band edges of PbBr₂ over the zone, without and with spin–orbit coupling, each started from r²SCAN, in our DFT code (12 atoms): 86 s on 16 vCPUs (Intel Xeon)."]}